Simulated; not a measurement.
{"series": "Selective deposition: Mo(cht)(CO)₃ [tricarbonyl(cycloheptatriene)molybdenum] on a layer of Hacac [acetylacetone (enol)] on each surface", "what_changes": "the surface", "about": "These values are gathered from the members' own records, and the series may have further members that aren't given here. A pair of members is compared in the methods that have both. The methods disagree on it if two put it in opposite orders, each by more than any stated margin, and it's otherwise too close to tell if one is within that margin. Signs are counted likewise. A percentage is null where the mean size is within the margin. Agreement between methods doesn't show that they're right.", "quantities": [{"quantity": "the whole precursor's adsorption energy on the full layer, in eV", "methods_and_checks": ["Plane-wave PAW DFT on slabs in the DFT code. Learned potentials proposed the structures, r²SCAN+rVV10 converged them, and any other method is a single point on those. Energies have no zero-point terms. Each member has the fastest of its searched reactions, by transition-state theory at 250 °C and 10 Pa, so the sort can change along the series. A product can fall back until its by-product leaves, or until a further step uses it up, which is assumed to take a second. An H atom that splits off an arriving molecule on a metal is assumed not to return. The layer is one packing in a small periodic cell, on an ideal slab, and a missing molecule repeats in every cell. A real layer has a range of gaps, and boundaries and dirt, and can spread aside to make room. A co-reactant can also change it, as by hydrolysing a silane's remaining ligands. So these numbers don't say whether a real film grows. No barrier in a layer has been checked against a measurement. Forty cases on layers were searched again, from another seed and with twice the effort. In r²SCAN+rVV10, 76 bound states moved by 0.06 eV on average (5% of the binding), and three were lower by 0.2 to 0.9 eV. 126 reactions' tops moved by 0.15 eV (13% of their mean distance from the gas's level): 12 were lower by 0.2 to 1.3 eV, and 14 higher by 0.2 to 1.0. So the fastest rate at 250 °C moved over a hundredfold on 17 of 75 faces. Both searches share their potentials and their rules for sites, and can miss the same path. These are calculated steps on ideal slabs, and no forecast of whether or where a film grows, even where the methods agree. A rule that we built on such steps called 22 of 50 published cases of selective deposition rightly (44%), where always saying “no selectivity” gets 25."], "members": [{"member": "amorphous Si₃N₄ with 4.3 NH₂ and 4.3 NH per nm²", "r²SCAN+rVV10": -0.65, "rev-vdW-DF2": -0.58, "optB88-vdW": -0.81, "HSE06-D3(BJ)": -0.65, "ωB97M-V": -0.68}, {"member": "bare Mo(110)", "r²SCAN+rVV10": -0.68, "rev-vdW-DF2": -0.58, "optB88-vdW": -0.81}, {"member": "bare W(110)", "r²SCAN+rVV10": -0.66, "rev-vdW-DF2": -0.53, "optB88-vdW": -0.75}]}, {"quantity": "the energy of the fastest reaction's top on the full layer, from the reactants, in eV", "methods_and_checks": ["Plane-wave PAW DFT on slabs in the DFT code. Learned potentials proposed the structures, r²SCAN+rVV10 converged them, and any other method is a single point on those. Energies have no zero-point terms. Each member has the fastest of its searched reactions, by transition-state theory at 250 °C and 10 Pa, so the sort can change along the series. A product can fall back until its by-product leaves, or until a further step uses it up, which is assumed to take a second. An H atom that splits off an arriving molecule on a metal is assumed not to return. The layer is one packing in a small periodic cell, on an ideal slab, and a missing molecule repeats in every cell. A real layer has a range of gaps, and boundaries and dirt, and can spread aside to make room. A co-reactant can also change it, as by hydrolysing a silane's remaining ligands. So these numbers don't say whether a real film grows. No barrier in a layer has been checked against a measurement. Forty cases on layers were searched again, from another seed and with twice the effort. In r²SCAN+rVV10, 76 bound states moved by 0.06 eV on average (5% of the binding), and three were lower by 0.2 to 0.9 eV. 126 reactions' tops moved by 0.15 eV (13% of their mean distance from the gas's level): 12 were lower by 0.2 to 1.3 eV, and 14 higher by 0.2 to 1.0. So the fastest rate at 250 °C moved over a hundredfold on 17 of 75 faces. Both searches share their potentials and their rules for sites, and can miss the same path. These are calculated steps on ideal slabs, and no forecast of whether or where a film grows, even where the methods agree. A rule that we built on such steps called 22 of 50 published cases of selective deposition rightly (44%), where always saying “no selectivity” gets 25."], "members": [{"member": "amorphous Si₃N₄ with 4.3 NH₂ and 4.3 NH per nm²", "note": "[C₅H₇O₂]* + Mo(cht)(CO)₃ → [C₅H₇O₂]Mo(cht)(CO)₂* + CO, where the inhibitor's group is in square brackets.", "r²SCAN+rVV10": 0.74, "rev-vdW-DF2": 0.8, "optB88-vdW": 0.58, "HSE06-D3(BJ)": 0.83, "ωB97M-V": 0.86}, {"member": "bare Mo(110)", "note": "[C₅H₇O₂]* + Mo(cht)(CO)₃ → [C₅H₇O₂]Mo(cht)(CO)₂* + CO, where the inhibitor's group is in square brackets.", "r²SCAN+rVV10": 1.61, "rev-vdW-DF2": 1.68, "optB88-vdW": 1.34}, {"member": "bare W(110)", "note": "Mo(cht)(CO)₃ → Mo(cht)(CO)₂* + CO*. Its top is a constrained structure, and no saddle. Somewhere on its path other bonds changed too, or an inhibitor was pushed up.", "r²SCAN+rVV10": 1.32, "rev-vdW-DF2": 1.68, "optB88-vdW": 1.54}]}, {"quantity": "the whole precursor's adsorption energy on the layer with one molecule missing, in eV", "methods_and_checks": ["Plane-wave PAW DFT on slabs in the DFT code. Learned potentials proposed the structures, r²SCAN+rVV10 converged them, and any other method is a single point on those. Energies have no zero-point terms. Each member has the fastest of its searched reactions, by transition-state theory at 250 °C and 10 Pa, so the sort can change along the series. A product can fall back until its by-product leaves, or until a further step uses it up, which is assumed to take a second. An H atom that splits off an arriving molecule on a metal is assumed not to return. The layer is one packing in a small periodic cell, on an ideal slab, and a missing molecule repeats in every cell. A real layer has a range of gaps, and boundaries and dirt, and can spread aside to make room. A co-reactant can also change it, as by hydrolysing a silane's remaining ligands. So these numbers don't say whether a real film grows. No barrier in a layer has been checked against a measurement. Forty cases on layers were searched again, from another seed and with twice the effort. In r²SCAN+rVV10, 76 bound states moved by 0.06 eV on average (5% of the binding), and three were lower by 0.2 to 0.9 eV. 126 reactions' tops moved by 0.15 eV (13% of their mean distance from the gas's level): 12 were lower by 0.2 to 1.3 eV, and 14 higher by 0.2 to 1.0. So the fastest rate at 250 °C moved over a hundredfold on 17 of 75 faces. Both searches share their potentials and their rules for sites, and can miss the same path. These are calculated steps on ideal slabs, and no forecast of whether or where a film grows, even where the methods agree. A rule that we built on such steps called 22 of 50 published cases of selective deposition rightly (44%), where always saying “no selectivity” gets 25."], "members": [{"member": "amorphous Si₃N₄ with 4.3 NH₂ and 4.3 NH per nm²", "r²SCAN+rVV10": -0.8, "rev-vdW-DF2": -0.69, "optB88-vdW": -1.06, "HSE06-D3(BJ)": -0.71, "ωB97M-V": -0.86}, {"member": "bare Mo(110)", "r²SCAN+rVV10": -1.63, "rev-vdW-DF2": -1.21, "optB88-vdW": -1.29}, {"member": "bare W(110)", "r²SCAN+rVV10": -4.14, "rev-vdW-DF2": -3.54, "optB88-vdW": -3.34}]}, {"quantity": "the energy of the fastest reaction's top on the layer with one molecule missing, from the reactants, in eV", "methods_and_checks": ["Plane-wave PAW DFT on slabs in the DFT code. Learned potentials proposed the structures, r²SCAN+rVV10 converged them, and any other method is a single point on those. Energies have no zero-point terms. Each member has the fastest of its searched reactions, by transition-state theory at 250 °C and 10 Pa, so the sort can change along the series. A product can fall back until its by-product leaves, or until a further step uses it up, which is assumed to take a second. An H atom that splits off an arriving molecule on a metal is assumed not to return. The layer is one packing in a small periodic cell, on an ideal slab, and a missing molecule repeats in every cell. A real layer has a range of gaps, and boundaries and dirt, and can spread aside to make room. A co-reactant can also change it, as by hydrolysing a silane's remaining ligands. So these numbers don't say whether a real film grows. No barrier in a layer has been checked against a measurement. Forty cases on layers were searched again, from another seed and with twice the effort. In r²SCAN+rVV10, 76 bound states moved by 0.06 eV on average (5% of the binding), and three were lower by 0.2 to 0.9 eV. 126 reactions' tops moved by 0.15 eV (13% of their mean distance from the gas's level): 12 were lower by 0.2 to 1.3 eV, and 14 higher by 0.2 to 1.0. So the fastest rate at 250 °C moved over a hundredfold on 17 of 75 faces. Both searches share their potentials and their rules for sites, and can miss the same path. These are calculated steps on ideal slabs, and no forecast of whether or where a film grows, even where the methods agree. A rule that we built on such steps called 22 of 50 published cases of selective deposition rightly (44%), where always saying “no selectivity” gets 25."], "members": [{"member": "amorphous Si₃N₄ with 4.3 NH₂ and 4.3 NH per nm²", "note": "[C₅H₇O₂]* + Mo(cht)(CO)₃ → [C₅H₇O₂]Mo(cht)(CO)₂* + CO, where the inhibitor's group is in square brackets.", "r²SCAN+rVV10": 0.73, "rev-vdW-DF2": 0.83, "optB88-vdW": 0.55, "HSE06-D3(BJ)": 0.89, "ωB97M-V": 0.86}, {"member": "bare Mo(110)", "note": "Mo(cht)(CO)₃ → Mo(cht)(CO)₂* + CO*. It rises to its products."}, {"member": "bare W(110)", "note": "Mo(cht)(CO)₃ → C₁₀H₇MoO₃* + H*, by C–H scission.", "r²SCAN+rVV10": -3.64, "rev-vdW-DF2": -3.06, "optB88-vdW": -2.79}]}]}